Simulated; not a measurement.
{"material": "C2/m Y₂Si₂O₇(110) on Pnma InSbS₃(001)", "family": "junctions of semiconductors and insulators", "design": {"substrate": "InSbS3", "film": "Y2Si2O7", "fit": 1}, "method": "One abrupt interface between two stoichiometric slabs in vacuum, at 0 K, with the film strained to the substrate. Indices are on the axes of each space group's standard setting. Each crystal was relaxed beforehand in r²SCAN+rVV10 in VASP. The learned potential PET-MAD ranked its faces and endings, and with D3 chose the arrangement, and but for magnetic metals and some other magnets set the film's thinning and inner displacements and each slab's far face, which DFT holds as they are. r²SCAN+rVV10 in our DFT code (PAW, 480 eV, dipole correction) relaxed up to 6 Å on each side of the interface, and the same atoms of each slab alone, for up to three pairs of endings. The values are those of the pair with the highest work of separation less the cost of its two cuts, which is the potential's less what the bare slabs gain in DFT. Band edges are those of the unstrained bulk crystals in HSE06, plus any spin–orbit shift from r²SCAN in VASP, lined up by the atoms' potentials in each slab's middle, and followed to the interface along any field there.", "check_against_measurements": {"summary": "The valence offsets were compared with published measurements on 103 pairs, whatever face was measured, and the conduction offsets on 40, many of them derived from measured gaps. They were 0.91 and 0.93 eV off (root mean square). Half of the valence offsets were within 0.38 eV, but 19 missed by over 1 eV, and the worst by 3.9 eV. Sorted afterwards, those with a face that is said to be made neutral by a partly filled plane, or with a warning of a field, did no better than predicting no change, and those with a gap of over 6 eV were about 1.2 eV off. The work and the dipole are unchecked. About a fifth of the library was added after this comparison: most of its magnets, ordered alloys and semimetals, every crystal of over 24 atoms, and those with Pr, Nd or a noble gas.", "properties": {"valence offset": {"bar": "missed, with a mean error in a change of 0.92 eV, against a bar of 0.35 and 1.76 for predicting no change", "least_change_taken_as_resolved": "0.95 eV"}, "conduction offset": {"bar": "missed, with a mean error in a change of 0.70 eV, against a bar of 0.35 and 1.42 for predicting no change", "least_change_taken_as_resolved": "0.95 eV"}}}, "warnings": ["Nothing tests how far the two crystals would react in time, or whether this interface could be grown. Other faces, endings or oxygen contents can give very different values."], "substrate": {"formula": "InSbS3", "space_group": "Pnma", "lattice_lengths_A": [9.315, 3.827, 13.332], "face": "(001)", "cells_in_the_ending": 1, "outer_planes_before_relaxing": "S, Sb at 0.8 Å, S at 1.2 Å, In at 2.2 Å", "on_the_relaxed_bare_face": "each element's outermost atom lies at a depth of 0.0 Å for S, 0.9 Å for Sb and 2.0 Å for In", "hse06_gap_eV": 2.15, "r2scan_rvv10_gap_without_spin_orbit_coupling_eV": 1.7, "spin_orbit_coupling_included": true, "bare_ionisation_energy_eV": 6.54, "bare_electron_affinity_eV": 4.39}, "film": {"formula": "Y2Si2O7", "space_group": "C2/m", "lattice_lengths_A": [6.876, 8.965, 4.718], "face": "(110)", "cells_in_the_ending": 1, "outer_planes_before_relaxing": "O₂, Y at 0.4 Å, Si at 0.9 Å, O at 1.6 Å", "on_the_relaxed_bare_face": "each element's outermost atom lies at a depth of 0.0 Å for O, 0.6 Å for Y and 1.0 Å for Si", "note": "The lattice lengths are the unstrained crystal's, and the bare levels the strained film's.", "hse06_gap_eV": 6.62, "r2scan_rvv10_gap_without_spin_orbit_coupling_eV": 5.37, "spin_orbit_coupling_included": true, "bare_ionisation_energy_eV": 7.91, "bare_electron_affinity_eV": 1.3}, "fit": "4 cells of Y₂Si₂O₇(110) on 3 of InSbS₃(001), with [1-14] along [1-10], in 106.9 Å² and 266 atoms; the film is strained by +4.7% and −3.4% in the plane and −1.3% along its normal", "values": {"valence_offset_eV": -1.64, "conduction_offset_eV": 2.83, "work_of_separation_J_per_m2": 0.35, "shortest_distance_across_A": 2.24, "interface_dipole_eV": -0.26, "alignment": "straddling (type I), with the lower conduction edge in InSbS₃ and the higher valence edge in InSbS₃"}, "standard_errors": {}, "definitions": {"valence_offset_eV": "The film's valence edge less the substrate's.", "conduction_offset_eV": "The film's conduction edge less the substrate's.", "work_of_separation_J_per_m2": "The energy to part the interface into two relaxed slabs, with the film still strained.", "shortest_distance_across_A": "The shortest distance between an atom of the substrate and one of the film.", "interface_dipole_eV": "How far joining raises the film's levels against the substrate's, from where a common vacuum level puts them."}, "search": ["the learned potential PET-MAD, with D3's dispersion, relaxed 32 placings, and has a work of separation of 0.40 J/m² for this one", "InSbS₃ ends, before relaxing and in one cell of its face, in S, Sb at 0.8 Å, S at 1.2 Å, In at 2.2 Å", "Y₂Si₂O₇ ends, before relaxing and in one cell of its face, in O₂, Y at 0.4 Å, Si at 0.9 Å, O at 1.6 Å"], "other_endings": [], "bonding": "shortest distance across 2.24 Å (O–Sb, the film's atom first); contacts within 1.17 times their covalent radii and 0.7 Å of both atoms' shortest: O–Sb 0.9 per nm² at 2.24 Å, Y–S 2.8 per nm² at 2.72–3.20 Å", "structure": {"cell_A": [[3.827, 9.315, 0.0], [-11.481, 0.0, 0.0], [0.0, 0.0, 53.76]], "symbols": "S Sb S In S S In S Sb S S Sb S In S S In S Sb S S Sb S In S S In S Sb S S Sb S In S S In S Sb S S Sb S In S S In S Sb S S Sb S In S S In S Sb S S Sb S In S S In S Sb S S Sb S In S S In S Sb S S Sb S In S S In S Sb S O O Y Si O O O Si Y O O O O Y Si O O O Si Y O O O O Y Si O O O Si Y O O O O Y Si O O O Si Y O O O O Y Si O O O Si Y O O O O Y Si O O O Si Y O O O O Y Si O O O Si Y O O O O Y Si O O O Si Y O O O O Y Si O O O Si Y O O O O Y Si O O O Si Y O O O O Y Si O O O Si Y O O O O Y Si O O O Si Y O O O O Y Si O O O Si Y O O O O Y Si O O O Si Y O O O O Y Si O O O Si Y O O O O Y Si O O O Si Y O O", "substrate_atoms": 90, "positions_from_the_learned_potential_A": [[-4.78, 7.65, 6.51], [-6.69, 9.11, 7.44], [-6.7, 4.52, 7.64], [-4.78, 5.96, 8.53], [-4.78, 1.45, 9.08], [-6.69, 7.77, 9.5], [-6.69, 3.29, 9.86], [-4.78, 4.71, 10.8], [-4.78, 0.22, 11.27], [-6.7, 1.77, 12.0], [-6.7, 6.43, 13.16], [-4.78, 4.9, 13.94], [-4.78, 0.03, 14.36], [-6.7, 7.91, 15.31], [-6.7, 3.18, 15.69], [-4.78, 6.14, 16.14], [-4.78, 1.4, 16.52], [-6.7, 9.28, 17.47], [-6.7, 4.42, 17.89], [-4.78, 2.89, 18.67], [-4.78, 7.54, 19.83], [-6.71, 9.09, 20.56], [-6.67, 4.54, 21.14], [-4.81, 6.04, 22.0], [-4.71, 1.51, 22.23], [-6.64, 7.85, 22.76], [-6.76, 3.51, 23.47], [-4.74, 4.85, 24.3], [-4.83, 0.05, 24.19], [-6.62, 1.68, 25.17], [-0.96, 7.65, 6.51], [-2.86, 9.11, 7.44], [-2.87, 4.52, 7.64], [-0.95, 5.96, 8.53], [-0.96, 1.45, 9.08], [-2.87, 7.77, 9.5], [-2.87, 3.29, 9.86], [-0.95, 4.71, 10.8], [-0.96, 0.22, 11.27], [-2.87, 1.77, 12.0], [-2.87, 6.43, 13.16], [-0.96, 4.9, 13.94], [-0.96, 0.03, 14.36], [-2.87, 7.91, 15.31], [-2.87, 3.18, 15.69], [-0.96, 6.14, 16.14], [-0.96, 1.4, 16.52], [-2.87, 9.28, 17.47], [-2.87, 4.42, 17.89], [-0.96, 2.89, 18.67], [-0.96, 7.54, 19.83], [-2.85, 9.09, 20.39], [-2.91, 4.6, 21.11], [-0.95, 6.01, 21.91], [-1.06, 1.38, 22.42], [-2.88, 7.93, 22.71], [-2.84, 3.29, 23.32], [-0.9, 4.76, 24.14], [-1.02, 0.01, 24.8], [-2.93, 1.54, 25.3], [2.87, 7.65, 6.51], [0.96, 9.11, 7.44], [0.96, 4.52, 7.64], [-8.61, 5.96, 8.53], [-8.61, 1.45, 9.08], [0.96, 7.77, 9.5], [0.96, 3.29, 9.86], [-8.61, 4.71, 10.8], [-8.61, 0.22, 11.27], [-10.52, 1.77, 12.0], [0.96, 6.43, 13.16], [-8.61, 4.9, 13.94], [-8.61, 0.03, 14.36], [0.96, 7.91, 15.31], [0.96, 3.18, 15.69], [-8.61, 6.14, 16.14], [-8.61, 1.4, 16.52], [0.96, 9.28, 17.47], [0.96, 4.42, 17.89], [-8.61, 2.89, 18.67], [2.87, 7.54, 19.83], [0.99, 9.23, 20.74], [0.94, 4.6, 20.92], [-8.63, 6.0, 21.89], [-8.6, 1.57, 22.25], [0.92, 7.8, 22.77], [0.93, 3.27, 23.09], [-8.77, 4.86, 24.15], [-8.56, 0.05, 24.17], [-10.57, 1.57, 25.03], [3.48, 8.69, 47.0], [-5.03, 5.85, 47.25], [-4.08, 7.66, 46.64], [-10.7, 0.25, 46.27], [-5.73, 8.61, 45.53], [0.04, 1.15, 45.07], [-3.47, 6.82, 44.74], [-7.9, 6.12, 44.03], [-5.22, 7.93, 43.46], [-7.37, 0.1, 43.27], [-7.21, 7.12, 42.95], [-10.02, 0.05, 41.89], [-4.01, 7.03, 41.83], [3.3, 8.52, 41.47], [-9.22, 1.1, 40.93], [-7.95, 0.36, 40.23], [-5.49, 6.36, 39.82], [-7.81, 7.72, 39.42], [-6.54, 6.98, 38.71], [-3.76, 8.87, 38.17], [-0.27, 1.05, 37.81], [-5.75, 8.03, 37.76], [-8.6, 0.93, 36.57], [-2.59, 7.91, 36.52], [-10.58, 0.09, 36.16], [-3.02, 6.64, 35.62], [-7.49, 5.9, 34.91], [-4.07, 7.25, 34.51], [-6.39, 8.6, 34.1], [-5.12, 7.86, 33.4], [-0.43, 0.44, 32.86], [-5.55, 6.59, 32.5], [-4.33, 8.92, 32.45], [-2.32, 6.54, 31.49], [-6.93, 8.83, 31.04], [-9.11, 1.03, 30.85], [-7.34, 7.48, 30.22], [-6.07, 6.75, 29.5], [-3.09, 7.8, 29.51], [-8.67, 0.32, 28.74], [-3.69, 8.58, 28.16], [-5.23, 5.63, 27.53], [-4.43, 7.59, 27.13], [-0.7, 0.2, 27.11], [-2.26, 8.69, 47.0], [0.71, 5.85, 47.25], [1.66, 7.66, 46.64], [-4.96, 0.25, 46.27], [0.01, 8.61, 45.53], [-5.7, 1.15, 45.07], [2.27, 6.82, 44.74], [-2.16, 6.12, 44.03], [0.52, 7.93, 43.46], [-1.63, 0.1, 43.27], [-1.47, 7.12, 42.95], [-4.27, 0.05, 41.89], [1.73, 7.03, 41.83], [-2.44, 8.52, 41.47], [-3.48, 1.1, 40.93], [-2.21, 0.36, 40.23], [0.25, 6.36, 39.82], [-2.07, 7.72, 39.42], [-0.8, 6.98, 38.71], [1.98, 8.87, 38.17], [-6.01, 1.05, 37.81], [-0.01, 8.03, 37.76], [-2.86, 0.93, 36.57], [3.15, 7.91, 36.52], [-4.84, 0.09, 36.16], [2.72, 6.64, 35.62], [-1.75, 5.9, 34.91], [1.67, 7.25, 34.51], [-0.65, 8.6, 34.1], [0.62, 7.86, 33.4], [-6.17, 0.44, 32.86], [0.19, 6.59, 32.5], [1.41, 8.92, 32.45], [-8.08, 6.48, 31.3], [-1.2, 8.87, 31.05], [-3.4, 1.06, 30.81], [-1.68, 7.5, 30.33], [-0.44, 6.78, 29.52], [2.88, 7.92, 29.2], [-2.95, 0.35, 28.68], [2.02, 8.67, 28.01], [0.28, 5.85, 27.62], [1.24, 7.67, 27.01], [-6.24, 0.01, 27.54], [-1.31, 4.03, 47.0], [-9.81, 1.19, 47.25], [-8.87, 3.0, 46.64], [-0.17, 4.91, 46.27], [0.97, 3.95, 45.53], [-0.91, 5.81, 45.07], [-8.25, 2.16, 44.74], [-1.21, 1.46, 44.03], [-10.01, 3.28, 43.46], [-8.33, 4.76, 43.27], [-0.52, 2.46, 42.95], [0.51, 4.7, 41.89], [-8.79, 2.37, 41.83], [-1.48, 3.86, 41.47], [1.3, 5.76, 40.93], [-8.91, 5.01, 40.23], [-10.28, 1.71, 39.82], [-1.11, 3.06, 39.42], [0.15, 2.32, 38.71], [-8.55, 4.21, 38.17], [-1.23, 5.7, 37.81], [0.95, 3.38, 37.76], [1.93, 5.59, 36.57], [-7.38, 3.26, 36.52], [-0.06, 4.75, 36.16], [-7.8, 1.98, 35.62], [-0.79, 1.24, 34.91], [-8.86, 2.59, 34.51], [0.3, 3.94, 34.1], [-9.91, 3.2, 33.4], [-1.39, 5.1, 32.86], [-10.34, 1.93, 32.5], [-9.12, 4.26, 32.45], [-7.15, 1.86, 31.47], [-0.33, 4.22, 31.01], [1.39, 5.69, 30.87], [-0.77, 2.82, 30.35], [0.5, 2.11, 29.62], [-7.8, 3.12, 29.42], [1.96, 5.1, 28.82], [-8.4, 4.06, 28.16], [-10.32, 1.35, 27.71], [-9.32, 3.15, 27.21], [-1.42, 4.61, 27.43], [-7.05, 4.03, 47.0], [-4.07, 1.19, 47.25], [-3.13, 3.0, 46.64], [-5.91, 4.91, 46.27], [-4.77, 3.95, 45.53], [-6.65, 5.81, 45.07], [-2.51, 2.16, 44.74], [-6.95, 1.46, 44.03], [-4.27, 3.28, 43.46], [-2.59, 4.76, 43.27], [-6.26, 2.46, 42.95], [-5.23, 4.7, 41.89], [-3.05, 2.37, 41.83], [-7.22, 3.86, 41.47], [-4.44, 5.76, 40.93], [-3.17, 5.01, 40.23], [-4.54, 1.71, 39.82], [-6.86, 3.06, 39.42], [-5.59, 2.32, 38.71], [-2.81, 4.21, 38.17], [-6.97, 5.7, 37.81], [-4.79, 3.38, 37.76], [-3.81, 5.59, 36.57], [-1.64, 3.26, 36.52], [-5.8, 4.75, 36.16], [-2.06, 1.98, 35.62], [-6.54, 1.24, 34.91], [-3.12, 2.59, 34.51], [-5.44, 3.94, 34.1], [-4.17, 3.2, 33.4], [-7.13, 5.1, 32.86], [-4.6, 1.93, 32.5], [-3.38, 4.26, 32.45], [-1.42, 1.85, 31.47], [-6.0, 4.23, 31.08], [-4.33, 5.81, 30.87], [-6.46, 2.86, 30.38], [-5.2, 2.16, 29.62], [-2.12, 2.99, 29.37], [-3.57, 5.19, 28.97], [-2.7, 4.05, 28.21], [-4.67, 1.41, 27.63], [-3.92, 3.48, 27.29], [-7.17, 4.78, 27.45]], "relaxed_positions_A": [[-4.78, 7.65, 6.51], [-6.69, 9.11, 7.44], [-6.7, 4.52, 7.64], [-4.78, 5.96, 8.53], [-4.78, 1.45, 9.08], [-6.69, 7.77, 9.5], [-6.69, 3.29, 9.86], [-4.78, 4.71, 10.8], [-4.78, 0.22, 11.27], [-6.7, 1.77, 12.0], [-6.7, 6.43, 13.16], [-4.78, 4.9, 13.94], [-4.78, 0.03, 14.36], [-6.7, 7.91, 15.31], [-6.7, 3.18, 15.69], [-4.78, 6.14, 16.14], [-4.78, 1.4, 16.52], [-6.7, 9.28, 17.47], [-6.7, 4.42, 17.89], [-4.78, 2.89, 18.67], [-4.78, 7.54, 19.83], [-6.71, 9.07, 20.58], [-6.68, 4.55, 21.11], [-4.8, 6.02, 22.0], [-4.73, 1.52, 22.28], [-6.64, 7.82, 22.78], [-6.74, 3.46, 23.43], [-4.73, 4.81, 24.27], [-4.84, 0.08, 24.25], [-6.63, 1.7, 25.21], [-0.96, 7.65, 6.51], [-2.86, 9.11, 7.44], [-2.87, 4.52, 7.64], [-0.95, 5.96, 8.53], [-0.96, 1.45, 9.08], [-2.87, 7.77, 9.5], [-2.87, 3.29, 9.86], [-0.95, 4.71, 10.8], [-0.96, 0.22, 11.27], [-2.87, 1.77, 12.0], [-2.87, 6.43, 13.16], [-0.96, 4.9, 13.94], [-0.96, 0.03, 14.36], [-2.87, 7.91, 15.31], [-2.87, 3.18, 15.69], [-0.96, 6.14, 16.14], [-0.96, 1.4, 16.52], [-2.87, 9.28, 17.47], [-2.87, 4.42, 17.89], [-0.96, 2.89, 18.67], [-0.96, 7.54, 19.83], [-2.84, 9.07, 20.42], [-2.9, 4.59, 21.08], [-0.94, 6.0, 21.91], [-1.06, 1.37, 22.47], [-2.88, 7.91, 22.71], [-2.83, 3.26, 23.3], [-0.91, 4.74, 24.14], [-1.03, 0.0, 24.94], [-2.94, 1.56, 25.35], [2.87, 7.65, 6.51], [0.96, 9.11, 7.44], [0.96, 4.52, 7.64], [-8.61, 5.96, 8.53], [-8.61, 1.45, 9.08], [0.96, 7.77, 9.5], [0.96, 3.29, 9.86], [-8.61, 4.71, 10.8], [-8.61, 0.22, 11.27], [-10.52, 1.77, 12.0], [0.96, 6.43, 13.16], [-8.61, 4.9, 13.94], [-8.61, 0.03, 14.36], [0.96, 7.91, 15.31], [0.96, 3.18, 15.69], [-8.61, 6.14, 16.14], [-8.61, 1.4, 16.52], [0.96, 9.28, 17.47], [0.96, 4.42, 17.89], [-8.61, 2.89, 18.67], [2.87, 7.54, 19.83], [1.01, 9.21, 20.76], [0.94, 4.58, 20.93], [-8.63, 5.99, 21.91], [-8.6, 1.56, 22.28], [0.91, 7.78, 22.78], [0.93, 3.26, 23.1], [-8.74, 4.82, 24.15], [-8.58, 0.05, 24.21], [-10.56, 1.57, 25.08], [3.47, 8.72, 47.07], [-5.04, 5.88, 47.31], [-4.1, 7.69, 46.71], [-10.71, 0.28, 46.34], [-5.74, 8.64, 45.59], [0.03, 1.19, 45.14], [-3.48, 6.85, 44.8], [-7.92, 6.15, 44.1], [-5.24, 7.97, 43.53], [-7.39, 0.13, 43.33], [-7.23, 7.15, 43.02], [-10.03, 0.08, 41.95], [-4.02, 7.06, 41.9], [3.29, 8.56, 41.54], [-9.23, 1.13, 41.0], [-7.97, 0.39, 40.29], [-5.5, 6.4, 39.89], [-7.82, 7.75, 39.48], [-6.56, 7.01, 38.78], [-3.77, 8.9, 38.24], [-0.29, 1.08, 37.88], [-5.76, 8.07, 37.83], [-8.61, 0.96, 36.64], [-2.6, 7.95, 36.58], [-10.6, 0.12, 36.22], [-3.03, 6.67, 35.69], [-7.5, 5.93, 34.98], [-4.09, 7.28, 34.57], [-6.41, 8.63, 34.17], [-5.14, 7.89, 33.46], [-0.44, 0.47, 32.92], [-5.57, 6.62, 32.56], [-4.35, 8.95, 32.51], [-2.33, 6.57, 31.54], [-6.94, 8.86, 31.11], [-9.12, 1.05, 30.93], [-7.35, 7.51, 30.28], [-6.08, 6.79, 29.56], [-3.09, 7.84, 29.55], [-8.65, 0.37, 28.8], [-3.68, 8.63, 28.21], [-5.26, 5.7, 27.63], [-4.44, 7.65, 27.18], [-0.71, 0.23, 27.15], [-2.28, 8.72, 47.07], [0.7, 5.88, 47.31], [1.64, 7.69, 46.71], [-4.97, 0.28, 46.34], [0.0, 8.64, 45.59], [-5.71, 1.19, 45.14], [2.26, 6.85, 44.8], [-2.18, 6.15, 44.1], [0.5, 7.97, 43.53], [-1.65, 0.13, 43.33], [-1.49, 7.15, 43.02], [-4.29, 0.08, 41.95], [1.72, 7.06, 41.9], [-2.45, 8.56, 41.54], [-3.49, 1.13, 41.0], [-2.23, 0.39, 40.29], [0.24, 6.4, 39.89], [-2.08, 7.75, 39.48], [-0.82, 7.01, 38.78], [1.97, 8.9, 38.24], [-6.03, 1.08, 37.88], [-0.02, 8.07, 37.83], [-2.87, 0.96, 36.64], [3.14, 7.95, 36.58], [-4.86, 0.12, 36.22], [2.71, 6.67, 35.69], [-1.76, 5.93, 34.98], [1.65, 7.28, 34.57], [-0.67, 8.63, 34.17], [0.6, 7.89, 33.46], [-6.18, 0.47, 32.92], [0.18, 6.62, 32.56], [1.4, 8.95, 32.51], [-8.09, 6.51, 31.35], [-1.21, 8.9, 31.11], [-3.41, 1.09, 30.9], [-1.69, 7.53, 30.4], [-0.44, 6.82, 29.59], [2.89, 7.96, 29.25], [-2.94, 0.39, 28.75], [2.01, 8.71, 28.07], [0.26, 5.9, 27.7], [1.24, 7.71, 27.06], [-6.22, 0.04, 27.58], [-1.32, 4.07, 47.07], [-9.82, 1.23, 47.31], [-8.88, 3.04, 46.71], [-0.19, 4.94, 46.34], [0.96, 3.98, 45.59], [-0.92, 5.84, 45.14], [-8.27, 2.19, 44.8], [-1.22, 1.49, 44.1], [-10.02, 3.31, 43.53], [-8.34, 4.79, 43.33], [-0.53, 2.5, 43.02], [0.5, 4.74, 41.95], [-8.81, 2.41, 41.9], [-1.49, 3.9, 41.54], [1.29, 5.79, 41.0], [-8.92, 5.05, 40.29], [-10.29, 1.74, 39.89], [-1.13, 3.09, 39.48], [0.14, 2.35, 38.78], [-8.56, 4.25, 38.24], [-1.24, 5.74, 37.88], [0.93, 3.41, 37.83], [1.92, 5.62, 36.64], [-7.39, 3.29, 36.58], [-0.07, 4.78, 36.22], [-7.82, 2.01, 35.69], [-0.81, 1.27, 34.98], [-8.87, 2.62, 34.57], [0.29, 3.98, 34.17], [-9.92, 3.24, 33.46], [-1.4, 5.13, 32.92], [-10.35, 1.96, 32.56], [-9.13, 4.29, 32.51], [-7.16, 1.89, 31.52], [-0.34, 4.25, 31.07], [1.38, 5.71, 30.95], [-0.78, 2.85, 30.4], [0.49, 2.14, 29.67], [-7.79, 3.17, 29.47], [1.95, 5.14, 28.88], [-8.41, 4.1, 28.23], [-10.3, 1.39, 27.78], [-9.32, 3.18, 27.28], [-1.44, 4.67, 27.47], [-7.06, 4.07, 47.07], [-4.08, 1.23, 47.31], [-3.14, 3.04, 46.71], [-5.93, 4.94, 46.34], [-4.78, 3.98, 45.59], [-6.66, 5.84, 45.14], [-2.53, 2.19, 44.8], [-6.96, 1.49, 44.1], [-4.28, 3.31, 43.53], [-2.6, 4.79, 43.33], [-6.27, 2.5, 43.02], [-5.24, 4.74, 41.95], [-3.07, 2.41, 41.9], [-7.23, 3.9, 41.54], [-4.45, 5.79, 41.0], [-3.18, 5.05, 40.29], [-4.55, 1.74, 39.89], [-6.87, 3.09, 39.48], [-5.6, 2.35, 38.78], [-2.82, 4.25, 38.24], [-6.98, 5.74, 37.88], [-4.81, 3.41, 37.83], [-3.83, 5.62, 36.64], [-1.65, 3.29, 36.58], [-5.81, 4.78, 36.22], [-2.07, 2.01, 35.69], [-6.55, 1.27, 34.98], [-3.13, 2.62, 34.57], [-5.45, 3.98, 34.17], [-4.18, 3.24, 33.46], [-7.14, 5.13, 32.92], [-4.61, 1.96, 32.56], [-3.39, 4.29, 32.51], [-1.44, 1.88, 31.52], [-6.01, 4.26, 31.15], [-4.34, 5.82, 30.96], [-6.47, 2.9, 30.44], [-5.21, 2.19, 29.68], [-2.12, 3.03, 29.4], [-3.58, 5.24, 29.03], [-2.71, 4.1, 28.26], [-4.66, 1.45, 27.71], [-3.93, 3.51, 27.35], [-7.19, 4.84, 27.5]], "largest_force_eV_per_A": 0.067}, "run_times": ["structure search with the learned potential PET-MAD and D3 (266 atoms): 1,067 s on 16 vCPUs (AMD EPYC).", "r²SCAN+rVV10 potentials and edges of a bulk crystal in our DFT code, 2 runs (11 to 20 atoms): 6 to 7 s each on 16 vCPUs (AMD EPYC, Intel Xeon).", "HSE06 band edges of a bulk crystal in our DFT code, 2 runs (11 to 20 atoms): 8 to 15 s each on 16 vCPUs (AMD EPYC).", "r²SCAN+rVV10 relaxation of a slab in our DFT code, 3 runs (90 to 266 atoms): 80 to 1,505 s each on 16 vCPUs (AMD EPYC, Intel Xeon).", "r²SCAN+rVV10 single point of a slab in our DFT code, 3 runs (90 to 266 atoms): 56 to 273 s each on 16 vCPUs (Intel Xeon)."]}